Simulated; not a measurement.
{"material": "amorphous Si₈₆Al₈Ti₆ oxynitride with 29% N", "family": "silicate, aluminate and oxynitride glasses", "design": {"Al": 8, "Mg": 0, "Sr": 0, "La": 0, "Y": 0, "Sc": 0, "Ta": 0, "Ti": 6, "nitrogen": 29}, "nominal_atomic_percent": {"Si": 31.71, "Al": 2.95, "Ti": 2.21, "O": 44.82, "N": 18.31}, "method": "One small cell of this glass, which a learned potential quenched from the melt. r²SCAN in the DFT code relaxed the atoms without spin, in a cell whose volume the potential had set, and HSE06 was run on the result. A gap lies between a cell's highest filled and lowest empty levels at Γ, so tail and defect states count. The formation energy is from the elements' crystals and O₂ and N₂ molecules, with no correction. The quench is many orders of magnitude faster than any real melt's, and the glass has no hydrogen or pores, so a deposited film may be denser or lighter. This composition may crystallise, unmix or lose nitrogen when it is really melted.", "check_against_measurements": "None of these values has been checked against measurements.", "atoms_in_the_cell": {"Al": 3, "N": 15, "O": 36, "Si": 26, "Ti": 1}, "shows_crystalline_order": false, "formation_energy_ev_per_atom": -2.313, "r2scan_gap_ev": 2.577, "hse06_gap_ev": 3.77, "relaxation": {"converged": true, "steps": 8, "energy_change_ev": -0.117, "largest_force_left_ev_per_angstrom": 0.042}, "structure_from_the_learned_potential": {"cubic_cell_side_angstrom": 10.211, "positions_angstrom": {"Al": [[7.917, 1.513, 2.855], [4.168, 6.714, 7.041], [6.331, 1.676, 7.922]], "N": [[7.952, 1.683, 6.896], [1.651, 8.054, 0.292], [3.912, 2.876, 4.639], [10.011, 3.699, 7.999], [7.334, 2.699, 4.319], [8.513, 5.631, 4.377], [8.744, 0.548, 4.149], [8.64, 1.958, 1.239], [2.446, 3.388, 6.605], [0.175, 6.488, 8.775], [0.425, 6.465, 2.365], [3.036, 0.598, 6.74], [6.198, 1.562, 2.099], [4.598, 8.454, 6.532], [5.392, 5.342, 0.38]], "O": [[6.318, 0.193, 5.368], [1.971, 2.373, 9.14], [1.874, 4.967, 4.239], [0.482, 9.317, 2.54], [9.076, 8.149, 0.915], [0.955, 10.055, 5.024], [5.482, 6.066, 7.979], [9.394, 3.991, 2.819], [5.067, 2.489, 7.058], [3.63, 3.136, 0.726], [6.838, 7.483, 9.873], [7.295, 10.029, 0.28], [5.783, 4.434, 2.861], [8.782, 8.818, 8.649], [2.542, 5.321, 9.816], [7.832, 5.272, 8.912], [6.68, 2.251, 9.511], [4.826, 9.024, 3.898], [6.868, 7.776, 5.174], [9.726, 4.445, 0.316], [2.718, 7.012, 7.976], [9.627, 3.279, 5.443], [0.771, 9.011, 7.379], [2.516, 0.59, 0.739], [4.022, 8.805, 1.377], [2.829, 7.411, 3.293], [3.101, 5.277, 2.012], [0.548, 1.537, 7.081], [9.03, 7.158, 6.645], [1.094, 2.683, 1.426], [3.425, 9.332, 8.994], [5.47, 6.995, 2.562], [5.578, 0.146, 8.073], [3.909, 5.589, 5.724], [7.771, 5.878, 1.809], [9.332, 8.135, 4.322]], "Si": [[2.029, 6.016, 2.984], [1.382, 0.089, 6.559], [6.385, 6.014, 9.271], [1.368, 2.978, 7.807], [7.615, 1.166, 5.302], [3.038, 4.342, 5.246], [8.365, 7.171, 5.182], [9.113, 5.731, 2.723], [7.095, 1.427, 0.591], [9.353, 2.569, 6.894], [3.711, 2.185, 6.272], [4.259, 8.037, 2.776], [9.978, 9.593, 3.993], [9.765, 3.168, 1.302], [5.655, 8.88, 5.292], [4.198, 9.716, 7.607], [9.844, 7.882, 7.849], [6.13, 5.695, 1.907], [0.379, 8.033, 1.504], [7.958, 8.644, 10.043], [2.907, 9.273, 0.295], [9.443, 5.019, 9.009], [2.333, 2.163, 0.492], [3.736, 4.783, 0.596], [1.837, 6.726, 9.271], [8.575, 3.912, 4.418]], "Ti": [[5.485, 2.761, 3.405]]}}, "structure_relaxed_by_dft": {"cubic_cell_side_angstrom": 10.211, "positions_angstrom": {"Al": [[7.893, 1.474, 2.859], [4.164, 6.73, 7.027], [6.319, 1.701, 7.938]], "N": [[7.938, 1.687, 6.896], [1.667, 8.051, 0.298], [3.95, 2.903, 4.665], [10.004, 3.7, 7.997], [7.32, 2.678, 4.309], [8.508, 5.625, 4.364], [8.721, 0.498, 4.151], [8.65, 1.923, 1.264], [2.471, 3.432, 6.631], [0.173, 6.485, 8.788], [0.432, 6.463, 2.347], [3.04, 0.605, 6.768], [6.183, 1.558, 2.081], [4.63, 8.466, 6.563], [5.389, 5.346, 0.373]], "O": [[6.294, 0.211, 5.379], [1.939, 2.379, 9.144], [1.884, 4.968, 4.231], [0.473, 9.302, 2.539], [9.082, 8.137, 0.904], [0.953, 10.049, 5.019], [5.474, 6.063, 7.966], [9.385, 4.005, 2.813], [5.057, 2.515, 7.083], [3.624, 3.139, 0.704], [6.824, 7.48, 9.867], [7.3, 10.02, 0.282], [5.811, 4.426, 2.846], [8.768, 8.8, 8.644], [2.544, 5.322, 9.806], [7.825, 5.269, 8.899], [6.727, 2.273, 9.519], [4.826, 9.023, 3.911], [6.88, 7.79, 5.167], [9.7, 4.418, 0.308], [2.703, 7.018, 7.968], [9.595, 3.278, 5.437], [0.751, 9.013, 7.361], [2.518, 0.6, 0.746], [4.031, 8.812, 1.387], [2.827, 7.411, 3.29], [3.127, 5.285, 2.013], [0.549, 1.556, 7.061], [9.01, 7.134, 6.658], [1.094, 2.694, 1.431], [3.451, 9.322, 9.014], [5.466, 6.982, 2.578], [5.582, 0.17, 8.119], [3.906, 5.626, 5.693], [7.78, 5.892, 1.81], [9.363, 8.103, 4.333]], "Si": [[2.048, 6.008, 2.988], [1.394, 0.087, 6.552], [6.367, 6.018, 9.256], [1.374, 2.992, 7.796], [7.613, 1.149, 5.313], [3.059, 4.351, 5.242], [8.363, 7.161, 5.184], [9.124, 5.729, 2.72], [7.1, 1.416, 0.587], [9.346, 2.564, 6.895], [3.713, 2.203, 6.279], [4.259, 8.04, 2.784], [9.981, 9.568, 3.999], [9.757, 3.141, 1.299], [5.656, 8.884, 5.301], [4.218, 9.723, 7.633], [9.831, 7.877, 7.847], [6.136, 5.703, 1.892], [0.382, 8.029, 1.487], [7.952, 8.627, 10.036], [2.921, 9.283, 0.308], [9.43, 5.023, 9.011], [2.322, 2.175, 0.49], [3.726, 4.786, 0.588], [1.843, 6.725, 9.267], [8.555, 3.901, 4.392]], "Ti": [[5.499, 2.769, 3.378]]}}, "run_times": ["a learned potential's quench at 7 K/ps in LAMMPS, 4 melts to a run, 4 runs (399 to 404 atoms): 4,977 to 5,112 s each on 4 vCPUs (AMD EPYC).", "a learned potential's quench of 6 small cells in LAMMPS (79 atoms): 254 s on 4 vCPUs (AMD EPYC).", "r²SCAN relaxation, 6 runs (76 to 81 atoms): 14 to 73 s each on 16 vCPUs (AMD EPYC).", "r²SCAN single point, 6 runs (76 to 81 atoms): 8 to 11 s each on 16 vCPUs (AMD EPYC).", "HSE06 single point, 6 runs (76 to 81 atoms): 17 to 24 s each on 16 vCPUs (AMD EPYC)."]}